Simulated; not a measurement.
{"series": "Slip in WC-type MoP", "what_changes": "the fault or slip", "about": "These values are gathered from the members' own records, and the series may have further members that aren't given here. A pair of members is compared in the methods that have both. The methods disagree on it if two put it in opposite orders, each by more than any stated margin, and it's otherwise too close to tell if one is within that margin. Signs are counted likewise. A percentage is null where the mean size is within the margin. Agreement between methods doesn't show that they're right.", "quantities": [{"quantity": "the highest energy on the straight path, in mJ/m²", "methods_and_checks": ["r²SCAN relaxed a member in the DFT code, with plane waves and PAW, and any other functional is a single point on that structure, scaled to its own volume but for HSE06 and TASK. The energy of slip hasn't been checked against measurements."], "members": [{"member": "slip by 1/3[1 1 -2 0] on (0 0 0 1)", "r2SCAN": 2563.0, "PBEsol": 2618.0, "RPBE": 2266.0, "LDA": 2699.0}, {"member": "slip by 1/3[2 -1 -1 0] on (0 1 -1 0)", "r2SCAN": 2057.0, "PBEsol": 1801.0, "RPBE": 1769.0, "LDA": 1861.0}, {"member": "slip by 1/3[2 -1 -1 0] on (0 1 -1 1)", "r2SCAN": 2086.0, "PBEsol": 2134.0, "RPBE": 1879.0, "LDA": 2189.0}, {"member": "slip by [0 0 0 1] on (0 1 -1 0)", "r2SCAN": 1954.0, "PBEsol": 2132.0, "RPBE": 1801.0, "LDA": 2181.0}], "agreement": {"margin": 5.0, "all methods": {"on_each_member's_sign": {"agree": 4, "disagree": 0}, "on_each_pair's_order": {"agree": 4, "disagree": 1, "too_close_to_tell": 1}}, "PBEsol against r2SCAN": {"on_each_member's_sign": {"agree": 4, "disagree": 0}, "on_each_pair's_order": {"agree": 4, "disagree": 1, "too_close_to_tell": 1}, "mean_difference": 6.25, "mean_absolute_difference_as_percent_of_the_mean_size": 6.2, "mean_absolute_difference_in_changes_between_members_as_percent_of_their_mean_size": 70.5}, "RPBE against r2SCAN": {"on_each_member's_sign": {"agree": 4, "disagree": 0}, "on_each_pair's_order": {"agree": 5, "disagree": 1}, "mean_difference": -236.0, "mean_absolute_difference_as_percent_of_the_mean_size": 10.9, "mean_absolute_difference_in_changes_between_members_as_percent_of_their_mean_size": 27.6}, "LDA against r2SCAN": {"on_each_member's_sign": {"agree": 4, "disagree": 0}, "on_each_pair's_order": {"agree": 5, "disagree": 1}, "mean_difference": 67.5, "mean_absolute_difference_as_percent_of_the_mean_size": 7.6, "mean_absolute_difference_in_changes_between_members_as_percent_of_their_mean_size": 70.2}}}, {"quantity": "the highest energy on the path that relaxes sideways, in mJ/m²", "methods_and_checks": ["r²SCAN relaxed a member in the DFT code, with plane waves and PAW, and any other functional is a single point on that structure, scaled to its own volume but for HSE06 and TASK. The energy of slip hasn't been checked against measurements."], "members": [{"member": "slip by 1/3[1 1 -2 0] on (0 0 0 1)", "r2SCAN": 2279.0, "PBEsol": 2241.0, "RPBE": 2051.0, "LDA": 2285.0}, {"member": "slip by 1/3[2 -1 -1 0] on (0 1 -1 1)", "r2SCAN": 2047.0, "PBEsol": 2031.0, "RPBE": 1826.0, "LDA": 2085.0}], "agreement": {"margin": 5.0, "all methods": {"on_each_member's_sign": {"agree": 2, "disagree": 0}, "on_each_pair's_order": {"agree": 1, "disagree": 0}}, "PBEsol against r2SCAN": {"on_each_member's_sign": {"agree": 2, "disagree": 0}, "on_each_pair's_order": {"agree": 1, "disagree": 0}, "mean_difference": -27.0, "mean_absolute_difference_as_percent_of_the_mean_size": 1.2, "mean_absolute_difference_in_changes_between_members_as_percent_of_their_mean_size": 9.5}, "RPBE against r2SCAN": {"on_each_member's_sign": {"agree": 2, "disagree": 0}, "on_each_pair's_order": {"agree": 1, "disagree": 0}, "mean_difference": -224.0, "mean_absolute_difference_as_percent_of_the_mean_size": 10.4, "mean_absolute_difference_in_changes_between_members_as_percent_of_their_mean_size": 3.0}, "LDA against r2SCAN": {"on_each_member's_sign": {"agree": 2, "disagree": 0}, "on_each_pair's_order": {"agree": 1, "disagree": 0}, "mean_difference": 22.0, "mean_absolute_difference_as_percent_of_the_mean_size": 1.0, "mean_absolute_difference_in_changes_between_members_as_percent_of_their_mean_size": 13.8}}}]}